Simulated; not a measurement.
{"material": "Pm-3m TmTl(100) on Pca2₁ Bi₂WO₆(010)", "family": "metals on semiconductors and insulators", "design": {"substrate": "Bi2WO6", "film": "TmTl", "fit": 1}, "method": "Our DFT code. r²SCAN+rVV10 with PAW at 480 eV and a dipole correction, on two stoichiometric slabs that meet at one interface, in vacuum. A metal's slab is about 12 Å thick, and another's about 18 to 22 Å, or less in the densest crystals. The learned potential PET-MAD, with D3, thins the strained film, relaxes each slab's far face, and searches the placings of a few stored endings. It moves a magnetic metal, and some other magnets, only as a whole, and those thin as a usual metal does. For up to three pairs of endings, DFT then relaxes up to 6 Å on each side of the interface, with the rest of the film rigid, and the same atoms of each slab alone. The values are those of the pair with the highest work of separation less the cost of its two cuts, which is the potential's less what the bare slabs gain in DFT. Band edges are the unstrained bulk crystals' in HSE06, plus spin–orbit shifts from r²SCAN in VASP where an element is as heavy as Cu (in a magnet, only with Se, Br, Te or I). They are lined up by the atoms' potentials in each slab's middle, and followed to the interface along any field there. Where a metal's carriers enter r²SCAN's own bands, they are read just behind the relaxed atoms. The crystals were relaxed once beforehand in VASP's r²SCAN+rVV10, and PET-MAD ranked their faces.", "check_against_measurements": {"summary": "The barriers were compared with published measurements on 249 pairs, whatever face was measured and with a pair's two barriers related by its measured gap, and were 0.45 eV off for electrons and 0.53 for holes (root mean square), with the largest misses on wide gaps. Their differences between two substrates under one metal beat predicting none, though for electrons only narrowly without the gaps of over 5 eV, but those between two metals on one substrate didn't: they were 0.44 eV off against 0.38, though 70% of those measured at 0.2 eV or more had the right sign. The works were compared with those of 62 pairs, mostly from liquid drops on ceramics or glass and then raised by 28% (the median by which the solid metals' calculated surface energies exceed their liquids' measured surface tensions), and were 0.76 J/m² too high on average, most of all on nitrides, SiC and diamond, and their differences were worse than predicting none (1.04 against 0.54 J/m²). The dipole is unchecked. Where two metals' barriers were calculated to differ by 0.65 eV or more, the measured difference was typically a third of that, so a ranking of metals is the calculation's, and may not hold in real contacts. The 25 electron barriers that were calculated at 0.6 eV or less, with 1.5 eV or more for holes, were 0.5 eV too low on average. About a fifth of the library was added after this comparison: most of its magnets, ordered alloys and semimetals, every crystal of over 24 atoms, and those with Pr, Nd or a noble gas. Eleven electron barriers with those metals, seven of them Cr's, were then 0.77 eV off, or 0.43 without Cr on BN, which was 2.2 eV too low. Three more were stopped unfinished.", "properties": {"electron barrier": {"bar": "missed, with an error in a change of substrate of 0.63 eV, against a bar of 0.40 and 1.31 for predicting no change", "least_change_taken_as_resolved": "0.65 eV"}, "hole barrier": {"bar": "missed, with an error in a change of substrate of 0.80 eV, against a bar of 0.40 and 1.71 for predicting no change", "least_change_taken_as_resolved": "0.8 eV"}}, "failed": {"a barrier's change between two metals on one substrate": "an error of 0.44 eV, against a bar of 0.40 and 0.38 for predicting no change", "work of separation": "an error in a change of 1.04 J/m², against a bar of 0.45 and 0.54 for predicting no change"}}, "known_limit": "Against measurements of liquid metals on crystals with a gap, this method's works of separation did worse than predicting no change. They are those of ideal, clean faces, and can be many times the measured ones, above all on diamond, SiC and nitrides. Where our DFT code holds a lanthanide's 4f shell in the core, it uses pslibrary's PAW files with an added f projector. That projector was set by agreement with VASP, so a repeat in VASP isn't wholly independent.", "no_result": "The band edges of bulk Bi₂WO₆ couldn't be calculated, so no DFT was run on the interface. The electrons did not reach self-consistency.", "run_times": ["r²SCAN+rVV10 potentials and edges of a bulk crystal in our DFT code (36 atoms): 12 s on 16 vCPUs (AMD EPYC).", "HSE06 band edges of a bulk crystal in our DFT code (36 atoms): 23 s on 60 vCPUs (AMD EPYC).", "a step, with no result: 843 s on 16 vCPUs (AMD EPYC).", "structure search with the learned potential PET-MAD and D3 (88 atoms): 314 s on 16 vCPUs (AMD EPYC)."]}